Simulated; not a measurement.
{"material": "F-43m BN(110) on I4₁/a SrMoO₄(112)", "family": "junctions of semiconductors and insulators", "design": {"substrate": "SrMoO4", "film": "BN F-43m", "fit": 1}, "method": "One abrupt interface between two stoichiometric slabs in vacuum, at 0 K, with the film strained to the substrate. Indices are on the axes of each space group's standard setting. Each crystal was relaxed beforehand in r²SCAN+rVV10 in VASP. The learned potential PET-MAD ranked its faces and endings, and with D3 chose the arrangement, and but for magnetic metals and some other magnets set the film's thinning and inner displacements and each slab's far face, which DFT holds as they are. r²SCAN+rVV10 in our DFT code (PAW, 480 eV, dipole correction) relaxed up to 6 Å on each side of the interface, and the same atoms of each slab alone, for up to three pairs of endings. The values are those of the pair with the highest work of separation less the cost of its two cuts, which is the potential's less what the bare slabs gain in DFT. Band edges are those of the unstrained bulk crystals in HSE06, plus any spin–orbit shift from r²SCAN in VASP, lined up by the atoms' potentials in each slab's middle, and followed to the interface along any field there.", "check_against_measurements": {"summary": "The valence offsets were compared with published measurements on 103 pairs, whatever face was measured, and the conduction offsets on 40, many of them derived from measured gaps. They were 0.91 and 0.93 eV off (root mean square). Half of the valence offsets were within 0.38 eV, but 19 missed by over 1 eV, and the worst by 3.9 eV. Sorted afterwards, those with a face that is said to be made neutral by a partly filled plane, or with a warning of a field, did no better than predicting no change, and those with a gap of over 6 eV were about 1.2 eV off. The work and the dipole are unchecked. About a fifth of the library was added after this comparison: most of its magnets, ordered alloys and semimetals, every crystal of over 24 atoms, and those with Pr, Nd or a noble gas.", "properties": {"valence offset": {"bar": "missed, with a mean error in a change of 0.92 eV, against a bar of 0.35 and 1.76 for predicting no change", "least_change_taken_as_resolved": "0.95 eV"}, "conduction offset": {"bar": "missed, with a mean error in a change of 0.70 eV, against a bar of 0.35 and 1.42 for predicting no change", "least_change_taken_as_resolved": "0.95 eV"}}}, "known_limit": "Our DFT code often warns that a k-mesh, which is shifted off Γ, lacks the crystal's symmetry. For 107 bulk crystals with that warning, the HSE06 gaps were within 0.1 eV of VASP's. Its effect on the slabs is untested.", "warnings": ["Nothing tests how far the two crystals would react in time, or whether this interface could be grown. Other faces, endings or oxygen contents can give very different values."], "caution": "Some of these results are doubtful; see the notes after them.", "substrate": {"formula": "SrMoO4", "space_group": "I4_1/a", "lattice_lengths_A": [5.392, 5.392, 11.893], "face": "(112)", "cells_in_the_ending": 1, "outer_planes_before_relaxing": "O, O₂ at 1.0 Å, Sr₂Mo₂O at 1.7 Å, O at 2.0 Å (the cut goes through a plane of O₂, and leaves it partly filled, with O)", "on_the_relaxed_bare_face": "each element's outermost atom lies at a depth of 0.0 Å for O, 1.7 Å for Mo and 1.7 Å for Sr", "hse06_gap_eV": 5.18, "r2scan_rvv10_gap_without_spin_orbit_coupling_eV": 4.1, "spin_orbit_coupling_included": true, "bare_ionisation_energy_eV": 8.28, "bare_electron_affinity_eV": 3.1}, "film": {"formula": "BN", "space_group": "F-43m", "lattice_lengths_A": [3.611, 3.611, 3.611], "face": "(110)", "cells_in_the_ending": 1, "outer_planes_before_relaxing": "BN, BN at 1.3 Å, BN at 2.6 Å", "on_the_relaxed_bare_face": "each element's outermost atom lies at a depth of 0.0 Å for N and 0.2 Å for B", "note": "The lattice lengths are the unstrained crystal's, and the bare levels the strained film's.", "hse06_gap_eV": 5.79, "r2scan_rvv10_gap_without_spin_orbit_coupling_eV": 4.96, "spin_orbit_coupling_included": false, "bare_ionisation_energy_eV": 7.93, "bare_electron_affinity_eV": 2.14}, "fit": "6 cells of BN(110) on 1 of SrMoO₄(112), with [001] along [11-1], in 53.9 Å² and 204 atoms; the film is strained by −0.4% and −2.2% in the plane and +0.6% along its normal", "values": {"valence_offset_eV": 1.85, "conduction_offset_eV": 2.46, "work_of_separation_J_per_m2": 0.88, "shortest_distance_across_A": 1.48, "interface_dipole_eV": 1.5, "alignment": "staggered (type II), with the lower conduction edge in SrMoO₄ and the higher valence edge in BN"}, "standard_errors": {}, "definitions": {"valence_offset_eV": "The film's valence edge less the substrate's.", "conduction_offset_eV": "The film's conduction edge less the substrate's.", "work_of_separation_J_per_m2": "The energy to part the interface into two relaxed slabs, with the film still strained.", "shortest_distance_across_A": "The shortest distance between an atom of the substrate and one of the film.", "interface_dipole_eV": "How far joining raises the film's levels against the substrate's, from where a common vacuum level puts them."}, "search": ["the learned potential PET-MAD, with D3's dispersion, relaxed 32 placings, and has a work of separation of 1.07 J/m² for this one", "SrMoO₄ ends, before relaxing and in one cell of its face, in O, O₂ at 1.0 Å, Sr₂Mo₂O at 1.7 Å, O at 2.0 Å (the cut goes through a plane of O₂, and leaves it partly filled, with O)", "BN ends, before relaxing and in one cell of its face, in BN, BN at 1.3 Å, BN at 2.6 Å"], "other_endings": [], "bonding": "shortest distance across 1.48 Å (B–O, the film's atom first); contacts within 1.17 times their covalent radii and 0.7 Å of both atoms' shortest: B–O 3.7 per nm² at 1.48–1.55 Å, N–Sr 3.7 per nm² at 2.77–2.92 Å, B–Sr 1.9 per nm² at 3.16 Å", "structure": {"cell_A": [[7.064, 0.0, 0.0], [0.0, 7.625, 0.0], [0.0, 0.0, 48.0]], "symbols": "O O O O Sr Sr Mo Mo O O O O O O O O Sr Sr Mo Mo O O O O O O O O Sr Sr Mo Mo O O O O O O O O Sr Sr Mo Mo O O O O O O O O Sr Sr Mo Mo O O O O O O O O Sr Sr Mo Mo O O O O B N B N B N B N B N B N B N B N B N B N B N B N B N B N B N B N B N B N B N B N B N B N B N B N B N B N B N B N B N B N B N B N B N B N B N B N B N B N B N B N B N B N B N B N B N B N B N B N B N B N B N B N B N B N B N B N B N B N B N B N B N B N B N B N B N B N", "substrate_atoms": 72, "positions_from_the_learned_potential_A": [[0.52, 5.96, 7.45], [4.36, 6.23, 8.29], [2.21, 0.47, 8.51], [4.84, 1.51, 8.75], [0.23, 1.75, 9.25], [3.95, 3.9, 9.2], [0.32, 5.65, 9.1], [3.81, 0.07, 9.09], [6.39, 4.14, 9.23], [1.91, 5.22, 9.8], [6.71, 7.09, 9.94], [2.4, 2.35, 10.59], [3.79, 7.34, 10.85], [6.49, 2.35, 11.52], [4.32, 4.21, 11.65], [6.93, 5.22, 12.11], [2.37, 5.75, 12.3], [5.88, 7.59, 12.33], [2.37, 1.93, 12.32], [5.9, 3.8, 12.35], [1.34, 0.49, 12.51], [3.97, 1.57, 13.01], [1.73, 3.34, 13.17], [4.47, 6.08, 13.81], [5.85, 3.45, 14.08], [1.52, 6.19, 14.72], [6.35, 0.36, 14.87], [1.91, 1.44, 15.32], [4.42, 1.91, 15.55], [0.89, 3.81, 15.55], [4.42, 5.72, 15.55], [0.89, 0.0, 15.55], [3.4, 4.28, 15.77], [6.02, 5.36, 16.23], [3.79, 7.16, 16.38], [6.53, 2.27, 17.02], [0.84, 7.26, 17.29], [3.58, 2.37, 17.93], [1.35, 4.17, 18.08], [3.97, 5.25, 18.53], [6.48, 5.72, 18.76], [2.95, 0.0, 18.76], [6.48, 1.91, 18.76], [2.95, 3.81, 18.76], [5.46, 0.47, 18.98], [1.02, 1.55, 19.44], [5.85, 3.34, 19.59], [1.52, 6.08, 20.23], [2.9, 3.45, 20.5], [5.67, 6.19, 21.13], [3.44, 0.39, 21.37], [6.02, 1.45, 21.84], [1.48, 1.94, 21.93], [4.96, 3.81, 21.88], [1.48, 5.76, 21.98], [5.04, 7.6, 22.01], [0.46, 4.33, 22.3], [3.07, 5.39, 22.65], [0.91, 7.22, 22.82], [3.39, 2.53, 23.63], [5.03, 7.15, 23.71], [0.74, 2.44, 24.27], [5.46, 4.4, 24.23], [1.03, 5.34, 24.94], [3.58, 5.7, 25.24], [0.25, 0.17, 25.21], [3.68, 2.01, 25.28], [7.03, 3.91, 24.88], [2.79, 0.51, 25.56], [5.37, 1.65, 25.2], [2.87, 3.39, 26.31], [6.52, 3.52, 26.53], [5.53, 0.86, 40.32], [4.88, 2.13, 40.55], [3.95, 2.13, 39.3], [3.08, 0.86, 39.28], [2.18, 0.86, 37.95], [4.83, 2.13, 37.97], [3.95, 2.13, 36.69], [3.07, 0.86, 36.7], [5.72, 0.86, 35.41], [4.83, 2.13, 35.41], [3.95, 2.13, 34.13], [3.07, 0.86, 34.13], [2.18, 0.86, 32.84], [4.83, 2.13, 32.84], [3.95, 2.13, 31.56], [3.07, 0.86, 31.56], [2.18, 0.87, 30.3], [4.83, 2.13, 30.28], [3.95, 2.15, 28.96], [3.08, 0.86, 28.98], [1.99, 0.86, 27.94], [4.84, 2.12, 27.71], [2.0, 0.86, 40.32], [1.34, 2.13, 40.55], [0.41, 2.13, 39.3], [6.61, 0.86, 39.28], [5.71, 0.86, 37.95], [1.3, 2.13, 37.97], [0.42, 2.13, 36.69], [6.6, 0.86, 36.7], [2.18, 0.86, 35.41], [1.3, 2.13, 35.41], [0.42, 2.13, 34.13], [6.6, 0.86, 34.13], [5.72, 0.86, 32.84], [1.3, 2.13, 32.84], [0.42, 2.13, 31.56], [6.6, 0.86, 31.56], [5.71, 0.87, 30.3], [1.3, 2.13, 30.28], [0.42, 2.14, 28.95], [6.6, 0.86, 28.99], [5.51, 0.87, 27.95], [1.32, 2.1, 27.73], [5.53, 3.4, 40.32], [4.88, 4.67, 40.55], [3.95, 4.67, 39.3], [3.08, 3.4, 39.28], [2.18, 3.4, 37.95], [4.83, 4.67, 37.97], [3.95, 4.67, 36.69], [3.07, 3.4, 36.7], [5.72, 3.4, 35.41], [4.83, 4.67, 35.41], [3.95, 4.67, 34.13], [3.07, 3.4, 34.13], [2.18, 3.4, 32.84], [4.83, 4.67, 32.84], [3.95, 4.67, 31.56], [3.07, 3.4, 31.56], [2.19, 3.4, 30.26], [4.83, 4.67, 30.28], [3.94, 4.66, 28.96], [3.08, 3.4, 28.97], [2.14, 3.38, 27.64], [4.85, 4.72, 27.73], [2.0, 3.4, 40.32], [1.34, 4.67, 40.55], [0.41, 4.67, 39.3], [6.61, 3.4, 39.28], [5.71, 3.4, 37.95], [1.3, 4.67, 37.97], [0.42, 4.67, 36.69], [6.6, 3.4, 36.7], [2.18, 3.4, 35.41], [1.3, 4.67, 35.41], [0.42, 4.67, 34.13], [6.6, 3.4, 34.13], [5.72, 3.4, 32.84], [1.3, 4.67, 32.84], [0.42, 4.67, 31.56], [6.6, 3.4, 31.56], [5.72, 3.4, 30.27], [1.3, 4.67, 30.29], [0.43, 4.65, 28.96], [6.6, 3.4, 28.99], [5.66, 3.43, 27.7], [1.37, 4.68, 27.76], [5.53, 5.94, 40.32], [4.88, 7.22, 40.55], [3.95, 7.22, 39.3], [3.08, 5.94, 39.28], [2.18, 5.94, 37.95], [4.83, 7.22, 37.97], [3.95, 7.21, 36.69], [3.07, 5.94, 36.7], [5.72, 5.94, 35.41], [4.83, 7.21, 35.41], [3.95, 7.21, 34.13], [3.07, 5.94, 34.13], [2.18, 5.94, 32.84], [4.83, 7.21, 32.84], [3.95, 7.21, 31.56], [3.07, 5.94, 31.56], [2.18, 5.94, 30.31], [4.83, 7.22, 30.28], [3.94, 7.22, 28.98], [3.08, 5.96, 29.0], [1.97, 5.94, 27.98], [4.89, 7.21, 27.68], [2.0, 5.94, 40.32], [1.34, 7.22, 40.55], [0.41, 7.22, 39.3], [6.61, 5.94, 39.28], [5.71, 5.94, 37.95], [1.3, 7.22, 37.97], [0.42, 7.21, 36.69], [6.6, 5.94, 36.7], [2.18, 5.94, 35.41], [1.3, 7.21, 35.41], [0.42, 7.21, 34.13], [6.6, 5.94, 34.13], [5.72, 5.94, 32.84], [1.3, 7.21, 32.84], [0.42, 7.21, 31.56], [6.6, 5.94, 31.56], [5.71, 5.94, 30.31], [1.29, 7.22, 30.29], [0.39, 7.22, 28.99], [6.61, 5.94, 29.0], [5.53, 5.94, 27.97], [1.3, 7.21, 27.72]], "relaxed_positions_A": [[0.52, 5.96, 7.45], [4.36, 6.23, 8.29], [2.21, 0.47, 8.51], [4.84, 1.51, 8.75], [0.23, 1.75, 9.25], [3.95, 3.9, 9.2], [0.32, 5.65, 9.1], [3.81, 0.07, 9.09], [6.39, 4.14, 9.23], [1.91, 5.22, 9.8], [6.71, 7.09, 9.94], [2.4, 2.35, 10.59], [3.79, 7.34, 10.85], [6.49, 2.35, 11.52], [4.32, 4.21, 11.65], [6.93, 5.22, 12.11], [2.37, 5.75, 12.3], [5.88, 7.59, 12.33], [2.37, 1.93, 12.32], [5.9, 3.8, 12.35], [1.34, 0.49, 12.51], [3.97, 1.57, 13.01], [1.73, 3.34, 13.17], [4.47, 6.08, 13.81], [5.85, 3.45, 14.08], [1.52, 6.19, 14.72], [6.35, 0.36, 14.87], [1.91, 1.44, 15.32], [4.42, 1.91, 15.55], [0.89, 3.81, 15.55], [4.42, 5.72, 15.55], [0.89, 0.0, 15.55], [3.4, 4.28, 15.77], [6.02, 5.36, 16.23], [3.79, 7.16, 16.38], [6.53, 2.27, 17.02], [0.84, 7.26, 17.29], [3.58, 2.37, 17.93], [1.35, 4.17, 18.08], [3.97, 5.25, 18.53], [6.48, 5.72, 18.76], [2.95, 0.0, 18.76], [6.48, 1.91, 18.76], [2.95, 3.81, 18.76], [5.46, 0.47, 18.98], [1.02, 1.55, 19.44], [5.85, 3.34, 19.59], [1.52, 6.08, 20.23], [2.9, 3.45, 20.5], [5.66, 6.18, 21.1], [3.43, 0.39, 21.34], [6.03, 1.44, 21.79], [1.49, 1.93, 21.95], [4.96, 3.81, 21.91], [1.47, 5.76, 21.98], [5.04, 7.6, 21.98], [0.46, 4.32, 22.28], [3.07, 5.4, 22.64], [0.88, 7.21, 22.81], [3.39, 2.54, 23.61], [5.01, 7.17, 23.68], [0.73, 2.43, 24.25], [5.47, 4.42, 24.22], [1.04, 5.33, 24.92], [3.59, 5.69, 25.27], [0.27, 0.17, 25.22], [3.69, 2.02, 25.27], [7.04, 3.9, 24.87], [2.8, 0.51, 25.51], [5.38, 1.66, 25.18], [2.88, 3.38, 26.28], [6.55, 3.52, 26.51], [5.55, 0.86, 40.33], [4.9, 2.13, 40.56], [3.97, 2.13, 39.3], [3.1, 0.86, 39.29], [2.2, 0.86, 37.96], [4.85, 2.13, 37.98], [3.97, 2.13, 36.7], [3.09, 0.86, 36.7], [5.74, 0.86, 35.42], [4.85, 2.13, 35.42], [3.97, 2.13, 34.14], [3.09, 0.86, 34.14], [2.2, 0.86, 32.85], [4.85, 2.13, 32.85], [3.97, 2.13, 31.57], [3.09, 0.86, 31.57], [2.19, 0.86, 30.3], [4.85, 2.13, 30.29], [3.98, 2.14, 28.96], [3.1, 0.85, 28.98], [2.02, 0.86, 27.94], [4.87, 2.12, 27.69], [2.02, 0.86, 40.33], [1.36, 2.13, 40.56], [0.43, 2.13, 39.3], [6.63, 0.86, 39.29], [5.73, 0.86, 37.96], [1.32, 2.13, 37.98], [0.44, 2.13, 36.7], [6.62, 0.86, 36.7], [2.2, 0.86, 35.42], [1.32, 2.13, 35.42], [0.44, 2.13, 34.14], [6.62, 0.86, 34.14], [5.74, 0.86, 32.85], [1.32, 2.13, 32.85], [0.44, 2.13, 31.57], [6.62, 0.86, 31.57], [5.73, 0.87, 30.31], [1.32, 2.13, 30.28], [0.44, 2.14, 28.95], [6.62, 0.86, 29.0], [5.54, 0.87, 27.96], [1.34, 2.09, 27.71], [5.55, 3.4, 40.33], [4.9, 4.67, 40.56], [3.97, 4.67, 39.3], [3.1, 3.4, 39.29], [2.2, 3.4, 37.96], [4.85, 4.67, 37.98], [3.97, 4.67, 36.7], [3.09, 3.4, 36.7], [5.74, 3.4, 35.42], [4.85, 4.67, 35.42], [3.97, 4.67, 34.14], [3.09, 3.4, 34.14], [2.2, 3.4, 32.85], [4.85, 4.67, 32.85], [3.97, 4.67, 31.57], [3.09, 3.4, 31.57], [2.22, 3.4, 30.26], [4.85, 4.67, 30.29], [3.96, 4.66, 28.96], [3.11, 3.39, 28.96], [2.16, 3.39, 27.65], [4.87, 4.72, 27.71], [2.02, 3.4, 40.33], [1.36, 4.67, 40.56], [0.43, 4.67, 39.3], [6.63, 3.4, 39.29], [5.73, 3.4, 37.96], [1.32, 4.67, 37.98], [0.44, 4.67, 36.7], [6.62, 3.4, 36.7], [2.2, 3.4, 35.42], [1.32, 4.67, 35.42], [0.44, 4.67, 34.14], [6.62, 3.4, 34.14], [5.74, 3.4, 32.85], [1.32, 4.67, 32.85], [0.44, 4.67, 31.57], [6.62, 3.4, 31.57], [5.74, 3.4, 30.28], [1.33, 4.68, 30.29], [0.44, 4.66, 28.97], [6.63, 3.4, 28.99], [5.69, 3.43, 27.71], [1.37, 4.69, 27.74], [5.55, 5.95, 40.33], [4.9, 7.22, 40.56], [3.97, 7.22, 39.3], [3.1, 5.95, 39.29], [2.2, 5.94, 37.96], [4.85, 7.22, 37.98], [3.97, 7.22, 36.7], [3.09, 5.94, 36.7], [5.74, 5.94, 35.42], [4.85, 7.22, 35.42], [3.97, 7.22, 34.14], [3.09, 5.94, 34.14], [2.2, 5.94, 32.85], [4.85, 7.22, 32.85], [3.97, 7.22, 31.57], [3.09, 5.94, 31.57], [2.2, 5.94, 30.31], [4.84, 7.22, 30.28], [3.95, 7.22, 28.98], [3.1, 5.96, 28.99], [1.99, 5.93, 27.99], [4.92, 7.21, 27.66], [2.02, 5.95, 40.33], [1.36, 7.22, 40.56], [0.43, 7.22, 39.3], [6.63, 5.95, 39.29], [5.73, 5.94, 37.96], [1.32, 7.22, 37.98], [0.44, 7.22, 36.7], [6.62, 5.94, 36.7], [2.2, 5.94, 35.42], [1.32, 7.22, 35.42], [0.44, 7.22, 34.14], [6.62, 5.94, 34.14], [5.74, 5.94, 32.85], [1.32, 7.22, 32.85], [0.44, 7.22, 31.57], [6.62, 5.94, 31.57], [5.72, 5.94, 30.31], [1.31, 7.21, 30.29], [0.41, 7.21, 28.99], [6.62, 5.95, 29.01], [5.56, 5.94, 27.97], [1.33, 7.21, 27.71]], "largest_force_eV_per_A": 0.233}, "notes_on_the_results": {"warnings": ["SrMoO₄'s bare levels, and so the dipole, are those of its partly filled plane, and may be far from a real surface's. So may the line-up, where the crystals hardly bond."]}, "run_times": ["structure search with the learned potential PET-MAD and D3 (204 atoms): 1,276 s on 16 vCPUs (AMD EPYC).", "r²SCAN+rVV10 potentials and edges of a bulk crystal in our DFT code, 2 runs (2 to 12 atoms): 5 to 10 s each on 16 vCPUs (AMD EPYC, Intel Xeon).", "HSE06 band edges of a bulk crystal in our DFT code, 2 runs (2 to 12 atoms): 6 to 11 s each on 16 vCPUs (AMD EPYC).", "r²SCAN+rVV10 relaxation of a slab in our DFT code, 3 runs (72 to 204 atoms): 30 to 639 s each on 16 vCPUs (AMD EPYC).", "r²SCAN+rVV10 single point of a slab in our DFT code, 3 runs (72 to 204 atoms): 60 to 180 s each on 16 vCPUs (AMD EPYC)."]}